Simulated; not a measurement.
{"formula": "CaPd2Si3", "space_group": "C2/m", "property": "Bader charges", "method": {"name": "r²SCAN, with Bader's analysis of the density", "program": "our DFT code", "known_error": "In our tests on over 100 crystals, our DFT code's and VASP's mean charges of an element differed by 0.01 e in the median, and by about 0.3 e at most, in perchlorates, where our DFT code's match a calculation with all the electrons."}, "notes": ["Sites are numbered by element in the order of the structure's list, and are given only where an element's atoms differ by 0.05 e or more.", "A Bader charge is not an oxidation state: in a salt it's usually smaller, and in an alloy it also counts how the atoms share the space.", "Our own script averages the atoms' charges, and gives any maximum of the density on a bond between two like atoms of a non-metal or metalloid to those atoms.", "Electrons between the atoms, as in an electride, count as an atom's unless the density has a maximum there."], "structure": {"cell": {"a": 15.921, "b": 4.062, "c": 9.674, "beta": 104.85}, "sites": [["Ca", "2a", 0, 0, 0], ["Ca", "4i", 0.1508, 0, 0.7082], ["Pd", "4i", 0.2044, 0, 0.0903], ["Pd", "4i", 0.347, 0, 0.5481], ["Pd", "4i", 0.4951, 0, 0.2408], ["Si", "2d", 0, 0.5, 0.5], ["Si", "4i", 0.0527, 0, 0.3705], ["Si", "4i", 0.2171, 0, 0.3514], ["Si", "4i", 0.3562, 0, 0.0614], ["Si", "4i", 0.3616, 0, 0.8145]], "relaxed_in": "r²SCAN", "starting_structure": "a guess, made by putting other elements into a known structure and scaling its cell"}, "values": {"mean_charges_e": {"Ca": 1.4, "Pd": -0.91, "Si": 0.14}, "charges_of_unlike_sites_e": {"Pd1": -0.84, "Pd2": -0.81, "Pd3": -1.07, "Si1": 0.14, "Si2": 0.19, "Si3": 0.19, "Si4": 0.04, "Si5": 0.13}, "mean_basin_volumes_Å3": {"Ca": 13.0, "Pd": 20.0, "Si": 15.9}}, "ground_state": {"method": "r²SCAN", "program": "our DFT code", "energy_above_hull_meV_per_atom": 117, "magnetic_order": "none"}, "run_times": {"this_property": ["Our DFT code, r²SCAN single point with Bader charges (18 atoms, 375 k-points): 18 s on 16 vCPUs (AMD EPYC)."]}}